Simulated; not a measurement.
{"material": "HfAu3", "structure_type": "space group Pmmn", "space_group": "Pmmn (59)", "method": "Plane-wave PAW DFT, on a perfect, fully ordered crystal. r²SCAN, PBEsol and RPBE each relaxed it at 0 K within its space group, and searched its primitive cell for a lower electronic or magnetic state. Each keeps its own lattice. The main method is r²SCAN, whose lattice and moments any further method takes, with no such search. Spin–orbit coupling is left out unless it's named. The values are thermal means at 295 K over the interpolated bands' Fermi surface, of both spins. ρλ is the resistivity times the mean free path if every state has the same path, and at equal specularity and reflection a lower one usually means that walls and grain boundaries cost less. Its mean is that of the mean conductivity. The ballistic conductance is per area of the named plane. Sheets are counted in the double-zone scheme where the space group sticks bands together. A separate HSE06 run did search for a lower state, and the doubts give its result. These values have no lab check of their own.", "conventional_cell_by_method": {"r²SCAN": {"a_A": 4.8232, "b_A": 6.0609, "c_A": 4.9156}, "PBEsol": {"a_A": 4.7871, "b_A": 5.9988, "c_A": 4.8912}, "RPBE": {"a_A": 4.8967, "b_A": 6.1608, "c_A": 4.9935}}, "primitive_cell_in_r²SCAN": {"vectors_A": [[4.8232, 0.0, 0.0], [0.0, 6.0609, 0.0], [0.0, 0.0, 4.9156]], "fractional_sites": [["Hf", 0.0, 0.0, 0.1604], ["Hf", 0.5, 0.5, 0.8396], ["Au", 0.0, 0.5, 0.1559], ["Au", 0.5, 0.0, 0.8441], ["Au", 0.0, 0.2519, 0.6636], ["Au", 0.0, 0.7481, 0.6636], ["Au", 0.5, 0.7519, 0.3364], ["Au", 0.5, 0.2481, 0.3364]]}, "by_method": {"r²SCAN": {"rho_lambda_1e-16_ohm_m2": {"along a": 16.2, "along b": 9.44, "along c": 22.2, "mean": 14.1}, "ballistic_conductance_1e15_S_m2": {"(001)": 0.368, "(100)": 0.491, "(010)": 0.698, "(110)": 0.555, "(101)": 0.462, "(011)": 0.548, "(111)": 0.514, "mean over all planes": 0.532}, "area_of_both_spins_per_A2": 21.7, "mean_speed_1e5_m_s": 6.57, "states_per_eV_and_atom": 0.393}, "PBEsol": {"rho_lambda_1e-16_ohm_m2": {"along a": 16.5, "along b": 9.36, "along c": 23.0, "mean": 14.2}, "ballistic_conductance_1e15_S_m2": {"(001)": 0.358, "(100)": 0.487, "(010)": 0.701, "(110)": 0.55, "(101)": 0.456, "(011)": 0.545, "(111)": 0.507, "mean over all planes": 0.527}, "area_of_both_spins_per_A2": 21.5, "mean_speed_1e5_m_s": 6.28, "states_per_eV_and_atom": 0.397}, "RPBE": {"rho_lambda_1e-16_ohm_m2": {"along a": 16.7, "along b": 9.69, "along c": 22.1, "mean": 14.4}, "ballistic_conductance_1e15_S_m2": {"(001)": 0.368, "(100)": 0.479, "(010)": 0.679, "(110)": 0.541, "(101)": 0.452, "(011)": 0.538, "(111)": 0.504, "mean over all planes": 0.521}, "area_of_both_spins_per_A2": 21.2, "mean_speed_1e5_m_s": 6.04, "states_per_eV_and_atom": 0.438}, "r²SCAN with spin–orbit coupling": {"rho_lambda_1e-16_ohm_m2": {"along a": 16.9, "along b": 10.1, "along c": 23.7, "mean": 15.0}, "ballistic_conductance_1e15_S_m2": {"(001)": 0.341, "(100)": 0.464, "(010)": 0.65, "(110)": 0.526, "(101)": 0.436, "(011)": 0.514, "(111)": 0.486, "mean over all planes": 0.5}, "area_of_both_spins_per_A2": 20.4, "mean_speed_1e5_m_s": 6.38, "states_per_eV_and_atom": 0.379}, "LAK": {"rho_lambda_1e-16_ohm_m2": {"along a": 16.0, "along b": 9.47, "along c": 21.9, "mean": 14.0}, "ballistic_conductance_1e15_S_m2": {"(001)": 0.373, "(100)": 0.496, "(010)": 0.697, "(110)": 0.558, "(101)": 0.466, "(011)": 0.549, "(111)": 0.517, "mean over all planes": 0.534}, "area_of_both_spins_per_A2": 21.8, "mean_speed_1e5_m_s": 6.68, "states_per_eV_and_atom": 0.388}, "TASK": {"rho_lambda_1e-16_ohm_m2": {"along a": 15.5, "along b": 9.49, "along c": 21.8, "mean": 13.9}, "ballistic_conductance_1e15_S_m2": {"(001)": 0.377, "(100)": 0.506, "(010)": 0.699, "(110)": 0.565, "(101)": 0.474, "(011)": 0.55, "(111)": 0.523, "mean over all planes": 0.539}, "area_of_both_spins_per_A2": 22.0, "mean_speed_1e5_m_s": 7.13, "states_per_eV_and_atom": 0.369}, "HSE06": {"rho_lambda_1e-16_ohm_m2": {"along a": 16.8, "along b": 9.67, "along c": 23.5, "mean": 14.6}, "ballistic_conductance_1e15_S_m2": {"(001)": 0.346, "(100)": 0.475, "(010)": 0.68, "(110)": 0.536, "(101)": 0.445, "(011)": 0.53, "(111)": 0.493, "mean over all planes": 0.513}, "area_of_both_spins_per_A2": 20.9, "mean_speed_1e5_m_s": 7.55, "states_per_eV_and_atom": 0.325}}, "mean_rho_lambda": {"range_across_methods_as_percent_of_their_mean": 7.5, "over_copper's_in_the_same_functional": {"r²SCAN": 2.15, "PBEsol": 2.18, "RPBE": 2.08, "r²SCAN with spin–orbit coupling": 2.28, "LAK": 2.13, "TASK": 2.12, "HSE06": 2.22}}, "sheets_in_r²SCAN_at_0_K_with_at_least_1_percent_of_the_area": [{"copies": 1, "form": "open", "percent_of_the_area": 66.0, "mean_speed_1e5_m_s": 6.19}, {"copies": 1, "form": "open", "percent_of_the_area": 29.0, "mean_speed_1e5_m_s": 6.98}, {"copies": 2, "form": "closed, around electrons", "percent_of_the_area": 5.2, "mean_speed_1e5_m_s": 8.15}], "percent_of_the_projected_states_within_0.1_eV_of_the_Fermi_level_in_r²SCAN": {"Hf s": 3, "Hf p": 3, "Hf d": 56, "Au s": 7, "Au p": 15, "Au d": 16}, "notes_on_the_results": {"doubts": ["In HSE06 the program warned of a possible lower state, with a gap or unpaired spins, though true metals can get that warning too. A search of the primitive cell found none."]}, "run_times": ["r²SCAN relaxation of the crystal, with a search for lower electronic states, in the DFT code (8 atoms): 253 s on 32 vCPUs (Intel Xeon).", "PBEsol relaxation of the crystal, with a search for lower electronic states, in the DFT code (8 atoms): 102 s on 32 vCPUs (Intel Xeon).", "RPBE relaxation of the crystal, with a search for lower electronic states, in the DFT code (8 atoms): 88 s on 32 vCPUs (AMD EPYC).", "r²SCAN Fermi surface, in the DFT code (8 atoms): 53 s on 16 vCPUs (Intel Xeon).", "PBEsol Fermi surface, in the DFT code (8 atoms): 49 s on 16 vCPUs (Intel Xeon).", "RPBE Fermi surface, in the DFT code (8 atoms): 28 s on 16 vCPUs (Intel Xeon Platinum 8488C).", "r²SCAN with spin–orbit coupling Fermi surface, in the DFT code (8 atoms): 191 s on 16 vCPUs (Intel Xeon).", "LAK Fermi surface, in the DFT code (8 atoms): 24 s on 16 vCPUs (AMD EPYC).", "TASK Fermi surface, in the DFT code (8 atoms): 55 s on 16 vCPUs (Intel Xeon Platinum 8375C).", "HSE06 Fermi surface, in the DFT code (8 atoms): 145 s on 16 vCPUs (Intel Xeon).", "HSE06 Fermi surface after a search for lower electronic states, in the DFT code (8 atoms): 520 s on 16 vCPUs (Intel Xeon 6975P-C)."]}